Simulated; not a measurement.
{"formula": "Gd4Ru6O19", "space_group": "I23", "property": "orbital make-up of the electronic states", "method": {"name": "r²SCAN, with Löwdin's projections of the states", "program": "our DFT code", "known_error": "In our tests on 61 crystals, our DFT code and VASP agreed within 0.05 eV on a centre and 1 point on a share nine times in ten, but another choice of orbitals often changes a share by 10 to 60% of itself, and typically moves a centre by 0.1 eV, or by 0.3 for an early metal's d and 0.7 for a metal's p."}, "notes": ["Our DFT code projects the states on free atoms' orbitals, made orthogonal by Löwdin's method, and our own script averages over energy, so counts and shares are approximate.", "A shell's centre is the mean energy of the middle 80% of its filled states, over all its element's atoms, and its marks are the means around their 10% and 90% points. Its count includes its share of the bonds, so a formally empty shell has one too.", "What a shell has below the lowest energy that is counted, as in the 2s bands of N, O and F, is left out, so its count can be short.", "r²SCAN puts Gd's filled 4f states about 3 eV too high, and its empty ones too low.", "Energies are from the Fermi level, and states are counted down to −12 eV. A shell may have gaps between its marks, so its centre is a mean and needn't be a level. Weight in a distant band can pull a mark far out, and the centre too.", "Densities of states are of both spins, and are converged to about 5%, except beside narrow peaks and in dips. Those at the Fermi level are averaged over about 0.1 eV, so beside a steep edge they take in its tail.", "The rest of the states lies in shells that aren't named, such as most elements' outer s, or in no orbital, as between the atoms. Most metals' empty p shells aren't projected on, so their neighbours' counts and shares take in part of that weight.", "The d shell of Gd is wide enough to take in part of the neighbours' states, so its weight in the filled states and at the Fermi level can be too high.", "These states are calculated without spin–orbit coupling, which would split Gd 4f.", "The remaining notes are on the crystal's structure and ground state.", "Without a U, r²SCAN can turn an insulating oxide or halide with moments into a metal.", "r²SCAN can give a metal moments that are too large, or that the real one lacks, and can choose the wrong order."], "caution": "The crystal's structure or ground state is in some doubt; see the notes after the results.", "values": {"filled_shells": {"Gd 5d": {"electrons_per_atom": 1.1, "centre_eV": -4.14, "lower_mark_eV": -7.0, "upper_mark_eV": -1.5}, "Gd 4f": {"electrons_per_atom": 7.1, "centre_eV": -4.3, "lower_mark_eV": -4.5, "upper_mark_eV": -4.0}, "Ru 4d": {"electrons_per_atom": 5.8, "centre_eV": -4.49, "lower_mark_eV": -7.4, "upper_mark_eV": -0.7}, "O 2p": {"electrons_per_atom": 4.8, "centre_eV": -4.06, "lower_mark_eV": -7.0, "upper_mark_eV": -1.7}}, "states_at_the_fermi_level_per_eV_per_atom": 0.19, "mean_states_per_eV_per_atom_in_ranges_from_the_fermi_level": {"−1.5 to 0 eV": 0.35, "−0.3 to 0 eV": 0.098, "0 to 0.3 eV": 0.17, "0 to 1.5 eV": 0.32}, "shares_at_the_fermi_level_percent": {"Ru 4d": 72, "O 2p": 24, "Gd 5d": 2, "Gd 4f": 1, "the rest": 2}, "states_at_the_fermi_level_per_eV_per_atom_of_its_element": {"Gd 5d": 0.023, "Gd 4f": 0.008, "Ru 4d": 0.67, "O 2p": 0.071}}, "structure": {"cell": {"a": 8.782}, "sites": [["Gd", "8c", 0.1578, 0.1578, 0.1578], ["Ru", "12e", 0.3627, 0.5, 0], ["O", "2a", 0, 0, 0], ["O", "12d", 0.3202, 0, 0], ["O", "24f", -0.0398, 0.3367, 0.2823]], "relaxed_in": "r²SCAN", "starting_structure": "a guess, made by putting other elements into another crystal's structure, and relaxing or resizing it with learned potentials"}, "ground_state": {"method": "r²SCAN", "program": "our DFT code", "energy_above_hull_meV_per_atom": 80, "magnetic_order": "ferromagnetic", "kind_of_order_is_decided_in_this_method": false}, "notes_on_the_results": {"notes": ["Within 1.5 eV of the Fermi level the density of states, per eV and atom and averaged over about 0.1 eV, is highest (0.88) at −0.60 eV. It stays above half of that from −0.78 to −0.43 eV. Within 1.5 eV of the Fermi level it is lowest (0.000) at the upper end of that range.", "The remaining notes are on the crystal's structure and ground state.", "The crystal's relaxation moved far from the starting structure.", "The magnetic order is undecided, since the lowest states are too close to rank with confidence.", "The ground state leaves out spin–orbit coupling, which is strong on Ru, and can change or remove the moments, and with them the order and any gap."]}, "run_times": {"this_property": ["Our DFT code, r²SCAN single point with density of states (29 atoms, 6×6×6 k-mesh, 11×11×11 k-mesh for the density of states, spin-polarised): 14 min on 16 vCPUs (AMD EPYC)."]}}